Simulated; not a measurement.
{"formula": "KBaSbO4", "space_group": "I4mm", "property": "Bader charges", "method": {"name": "r²SCAN, with Bader's analysis of the density", "program": "our DFT code", "known_error": "In our tests on over 100 crystals, our DFT code's and VASP's mean charges of an element differed by 0.01 e in the median, and by about 0.3 e at most, in perchlorates, where our DFT code's match a calculation with all the electrons."}, "notes": ["A Bader charge is not an oxidation state: in a salt it's usually smaller, and in an alloy it also counts how the atoms share the space.", "Our own script averages the atoms' charges, and gives any maximum of the density on a bond between two like atoms of a non-metal or metalloid to those atoms.", "The values leave out spin–orbit coupling.", "The remaining notes are on the crystal's structure and ground state.", "The gap in r²SCAN is typically 20 to 30% too narrow, by our tests."], "structure": {"cell": {"a": 4.058, "c": 13.243}, "sites": [["K", "2a", 0, 0, 0], ["Ba", "2a", 0, 0, 0.3024], ["Sb", "2a", 0, 0, 0.6442], ["O", "2a", 0, 0, 0.4995], ["O", "2a", 0, 0, 0.7931], ["O", "4b", 0, 0.5, 0.1535]], "relaxed_in": "r²SCAN", "starting_structure": "a guess, made by putting other elements into another crystal's structure, and relaxing or resizing it with learned potentials"}, "values": {"mean_charges_e": {"K": 0.83, "Ba": 1.58, "Sb": 3.02, "O": -1.36}, "mean_basin_volumes_Å3": {"K": 17.9, "Ba": 24.0, "Sb": 9.0, "O": 14.5}}, "ground_state": {"method": "r²SCAN", "program": "our DFT code", "energy_above_hull_meV_per_atom": 0, "magnetic_order": "none"}, "run_times": {"this_property": ["Our DFT code, r²SCAN single point with Bader charges (7 atoms, 400 k-points): 19 s on 4 vCPUs (Intel Xeon)."]}}